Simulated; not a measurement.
{"material": "amorphous Mg₄₃Si₃₁Al₂₆ oxide", "family": "silicate, aluminate and oxynitride glasses", "design": {"Al": 26, "Mg": 43, "Sr": 0, "La": 0, "Y": 0, "Sc": 0, "Ta": 0, "Ti": 0, "nitrogen": 0}, "nominal_atomic_percent": {"Mg": 17.62, "Si": 12.71, "Al": 10.66, "O": 59.02}, "method": "One small cell of this glass, which a learned potential quenched from the melt. r²SCAN in the DFT code relaxed the atoms without spin, in a cell whose volume the potential had set, and HSE06 was run on the result. A gap lies between a cell's highest filled and lowest empty levels at Γ, so tail and defect states count. The formation energy is from the elements' crystals and O₂ and N₂ molecules, with no correction. The quench is many orders of magnitude faster than any real melt's, and the glass has no hydrogen or pores, so a deposited film may be denser or lighter. This composition may crystallise or unmix when it is really melted.", "check_against_measurements": "None of these values has been checked against measurements.", "atoms_in_the_cell": {"Al": 8, "Mg": 14, "O": 46, "Si": 10}, "shows_crystalline_order": false, "formation_energy_ev_per_atom": -2.966, "r2scan_gap_ev": 3.598, "hse06_gap_ev": 4.642, "relaxation": {"converged": true, "steps": 5, "energy_change_ev": -0.064, "largest_force_left_ev_per_angstrom": 0.051}, "structure_from_the_learned_potential": {"cubic_cell_side_angstrom": 9.871, "positions_angstrom": {"Al": [[1.371, 6.572, 2.334], [0.177, 5.044, 9.749], [7.163, 2.218, 5.724], [2.1, 9.601, 3.15], [4.952, 3.203, 3.578], [2.953, 0.617, 0.208], [7.777, 3.345, 8.7], [4.768, 5.661, 8.008]], "Mg": [[7.416, 2.281, 1.548], [8.817, 7.154, 4.447], [0.333, 1.706, 0.558], [2.733, 6.688, 5.361], [6.398, 5.301, 5.172], [6.715, 5.227, 1.004], [5.05, 8.159, 0.223], [1.944, 3.172, 8.018], [7.892, 0.275, 8.329], [9.042, 7.964, 1.059], [0.231, 1.236, 5.874], [7.316, 6.664, 8.38], [9.689, 5.012, 6.461], [2.362, 3.556, 1.866]], "O": [[8.07, 3.056, 7.002], [9.258, 9.761, 6.961], [8.912, 1.163, 2.071], [7.261, 7.267, 1.429], [3.152, 3.267, 3.835], [0.756, 3.679, 0.811], [0.59, 3.474, 3.623], [3.98, 9.356, 6.909], [3.191, 8.721, 9.292], [8.045, 4.06, 2.276], [1.786, 1.455, 8.99], [4.902, 7.226, 2.254], [4.582, 1.468, 8.524], [5.664, 1.893, 2.629], [1.484, 8.258, 7.236], [9.184, 7.053, 6.428], [6.36, 0.93, 6.658], [8.237, 4.985, 9.359], [0.796, 0.472, 4.127], [3.67, 2.608, 0.726], [3.538, 6.797, 7.33], [8.458, 4.764, 4.867], [6.217, 9.299, 2.963], [1.567, 2.648, 6.041], [6.172, 3.335, 9.685], [8.9, 8.709, 3.195], [9.8, 5.965, 3.155], [5.24, 4.617, 2.476], [6.227, 5.678, 7.05], [4.53, 0.052, 1.076], [5.981, 3.29, 4.97], [8.32, 1.854, 9.5], [0.585, 6.594, 0.748], [1.988, 7.831, 3.408], [5.522, 6.316, 9.472], [2.795, 5.524, 2.215], [3.966, 4.053, 8.34], [1.615, 5.118, 5.351], [3.712, 0.295, 3.591], [8.356, 1.318, 4.69], [8.864, 8.116, 8.827], [6.123, 9.146, 8.577], [1.764, 0.359, 1.532], [0.75, 4.72, 8.137], [4.29, 5.936, 4.494], [6.901, 6.927, 4.086]], "Si": [[6.446, 7.713, 2.777], [9.122, 0.438, 3.483], [5.242, 0.264, 7.609], [4.958, 0.404, 2.593], [3.03, 8.302, 7.758], [9.709, 8.268, 7.396], [4.252, 5.864, 2.897], [9.126, 4.476, 3.407], [4.618, 2.905, 9.327], [1.817, 3.622, 4.759]]}}, "structure_relaxed_by_dft": {"cubic_cell_side_angstrom": 9.871, "positions_angstrom": {"Al": [[1.376, 6.576, 2.348], [0.192, 5.054, 9.745], [7.145, 2.197, 5.72], [2.109, 9.605, 3.157], [4.959, 3.193, 3.571], [2.931, 0.604, 0.194], [7.763, 3.346, 8.7], [4.766, 5.659, 8.01]], "Mg": [[7.438, 2.284, 1.557], [8.812, 7.167, 4.437], [0.34, 1.709, 0.548], [2.802, 6.693, 5.322], [6.416, 5.295, 5.182], [6.705, 5.212, 1.0], [5.007, 8.145, 0.222], [1.948, 3.158, 8.027], [7.853, 0.309, 8.297], [9.04, 7.958, 1.052], [0.226, 1.264, 5.875], [7.296, 6.654, 8.396], [9.777, 5.085, 6.442], [2.337, 3.555, 1.872]], "O": [[8.047, 2.993, 7.019], [9.264, 9.788, 6.977], [8.935, 1.17, 2.072], [7.263, 7.264, 1.415], [3.159, 3.259, 3.826], [0.761, 3.678, 0.789], [0.607, 3.479, 3.616], [3.941, 9.368, 6.928], [3.167, 8.692, 9.316], [8.044, 4.057, 2.31], [1.759, 1.433, 8.984], [4.9, 7.216, 2.25], [4.574, 1.471, 8.544], [5.674, 1.876, 2.628], [1.468, 8.262, 7.258], [9.187, 7.089, 6.419], [6.333, 0.912, 6.658], [8.234, 4.988, 9.367], [0.795, 0.471, 4.134], [3.642, 2.613, 0.722], [3.542, 6.811, 7.319], [8.489, 4.773, 4.903], [6.23, 9.288, 2.944], [1.553, 2.677, 6.042], [6.164, 3.356, 9.698], [8.92, 8.706, 3.172], [9.8, 5.968, 3.158], [5.24, 4.601, 2.45], [6.223, 5.684, 7.052], [4.52, 0.046, 1.071], [5.99, 3.298, 4.961], [8.304, 1.861, 9.514], [0.597, 6.611, 0.751], [2.002, 7.83, 3.435], [5.512, 6.318, 9.474], [2.797, 5.524, 2.22], [3.961, 4.055, 8.345], [1.668, 5.138, 5.324], [3.729, 0.275, 3.591], [8.344, 1.297, 4.682], [8.841, 8.119, 8.822], [6.09, 9.143, 8.584], [1.764, 0.36, 1.539], [0.756, 4.726, 8.128], [4.338, 5.9, 4.483], [6.908, 6.907, 4.065]], "Si": [[6.448, 7.697, 2.763], [9.131, 0.431, 3.48], [5.217, 0.266, 7.618], [4.967, 0.394, 2.583], [3.009, 8.295, 7.777], [9.695, 8.292, 7.399], [4.263, 5.842, 2.886], [9.135, 4.482, 3.431], [4.613, 2.918, 9.346], [1.83, 3.629, 4.754]]}}, "run_times": ["a learned potential's quench at 7 K/ps in LAMMPS, 4 melts to a run, 4 runs (398 to 400 atoms): 4,101 to 4,586 s each on 4 vCPUs (AMD EPYC).", "a learned potential's quench of 6 small cells in LAMMPS (78 atoms): 220 s on 4 vCPUs (AMD EPYC).", "r²SCAN relaxation, 6 runs (78 to 83 atoms): 15 to 30 s each on 16 vCPUs (AMD EPYC, Intel Xeon).", "r²SCAN single point, 6 runs (78 to 83 atoms): 6 to 9 s each on 16 vCPUs (AMD EPYC, Intel Xeon).", "HSE06 single point, 6 runs (78 to 83 atoms): 14 to 29 s each on 16 vCPUs (AMD EPYC, Intel Xeon)."]}